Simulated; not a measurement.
{"series": "Core-level shifts of Na in silicon", "what_changes": "its site, its partner and the charge", "about": "These values are gathered from the members' own records, and the series may have further members that aren't given here. A pair of members is compared in the methods that have both. The methods disagree on it if two put it in opposite orders, each by more than any stated margin, and it's otherwise too close to tell if one is within that margin. Signs are counted likewise. A percentage is null where the mean size is within the margin. Agreement between methods doesn't show that they're right.", "quantities": [{"quantity": "its Na 1s shift, against the line of Na_i(+1) in the same crystal, in eV", "methods_and_checks": ["Each is a ΔSCF shift in VASP, with a whole core hole, on r²SCAN's structure in a cell of 216 sites, and is positive for a higher binding energy. A small v is a vacancy. This method missed its lab check: r²SCAN's shifts of hosts' atoms were a mean 56% off those measured for the same bonds at surfaces, at interfaces and in films, mostly too large at charged defects and too small at neutral ones, and its shifts of guests were 89% off. That of Si–H in silicon had the wrong sign, and no metal's line was checked. With one k-point, atoms that should be alike beside a deep defect in silicon can differ in their places and shifts, and the most shifted of them is the one given. "], "members": [{"member": "Al_Si–Na_i(0)", "note": "The Na has 1 Al at 2.53 Å and 9 Si at 2.53 to 2.79 Å.", "r²SCAN": -0.49, "HSE06": -0.5, "PBEsol": -0.46}, {"member": "Au_Si–Na_i(-2)", "note": "The Na has 9 Si at 2.52 to 2.76 Å and 1 Au at 2.55 Å.", "r²SCAN": -1.66, "HSE06": -1.71, "PBEsol": -1.53}, {"member": "B_Si–Na_i(0)", "note": "The Na has 1 B at 2.36 Å and 9 Si at 2.48 to 2.77 Å.", "r²SCAN": -0.62, "HSE06": -0.63, "PBEsol": -0.57}, {"member": "Ga_Si–Na_i(0)", "note": "The Na has 1 Ga at 2.50 Å and 9 Si at 2.53 to 2.79 Å.", "r²SCAN": -0.51, "HSE06": -0.52, "PBEsol": -0.48}, {"member": "Ge_Si–Na_i(+1)", "note": "The Na has 1 Ge at 2.51 Å and 9 Si at 2.51 to 2.79 Å.", "r²SCAN": 0.03, "HSE06": 0.02, "PBEsol": 0.02}, {"member": "In_Si–Na_i(0)", "note": "The Na has 9 Si at 2.54 to 2.81 Å and 1 In at 2.59 Å.", "r²SCAN": -0.46, "HSE06": -0.48, "PBEsol": -0.44}, {"member": "Pt_Si–Na_i(+1)", "note": "The Na has 9 Si at 2.50 to 2.79 Å and 1 Pt at 2.68 Å. In the search for starts, another spin was too close to this closed shell to tell which is lower.", "r²SCAN": -0.36, "HSE06": -0.33, "PBEsol": -0.37}, {"member": "Pt_Si–Na_i(-1)", "note": "The Na has 9 Si at 2.51 to 2.85 Å and 1 Pt at 2.67 Å. In the search for starts, another spin was too close to this closed shell to tell which is lower.", "r²SCAN": -0.86, "HSE06": -0.87, "PBEsol": -0.83}, {"member": "Sn_Si–Na_i(+1)", "note": "The Na has 9 Si at 2.51 to 2.80 Å and 1 Sn at 2.83 Å.", "r²SCAN": 0.02, "HSE06": 0.01, "PBEsol": 0.01}, {"member": "Zn_Si–Na_i(-1)", "note": "The Na has 1 Zn at 2.46 Å and 9 Si at 2.54 to 2.81 Å.", "r²SCAN": -1.09, "HSE06": -1.11, "PBEsol": -1.02}], "agreement": {"margin": 0.1, "all methods": {"on_each_member's_sign": {"agree": 8, "disagree": 0, "too_close_to_tell": 2}, "on_each_pair's_order": {"agree": 38, "disagree": 0, "too_close_to_tell": 7}}, "HSE06 against r²SCAN": {"on_each_member's_sign": {"agree": 8, "disagree": 0, "too_close_to_tell": 2}, "on_each_pair's_order": {"agree": 40, "disagree": 0, "too_close_to_tell": 5}, "mean_difference": -0.012, "mean_absolute_difference_as_percent_of_the_mean_size": 3.0, "mean_absolute_difference_in_changes_between_members_as_percent_of_their_mean_size": 3.2}, "PBEsol against r²SCAN": {"on_each_member's_sign": {"agree": 8, "disagree": 0, "too_close_to_tell": 2}, "on_each_pair's_order": {"agree": 38, "disagree": 0, "too_close_to_tell": 7}, "mean_difference": 0.033, "mean_absolute_difference_as_percent_of_the_mean_size": 6.4, "mean_absolute_difference_in_changes_between_members_as_percent_of_their_mean_size": 8.3}}}]}